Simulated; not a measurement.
{"property": "local vibrational modes of a defect", "host": "4H-SiC", "formula": "SiC", "defect": "S on a site of C paired with Si on a site of C", "symbol": "S_C–Si_C", "charge": "+2", "space_group_of_the_host": "P6_3mc", "series": ["Local modes of Si on a site of C paired with another defect, in 4H-SiC", "Local modes of S_C–Si_C in 4H-SiC, by charge", "Local modes of S_C–Si_C(+2) across hosts"], "method": "Every value is calculated by DFT, and not measured, in the plane-wave PAW program VASP 6.6.1, and is in the meta-GGA r²SCAN unless it's under another method's name. The cell has 96 sites, on the lattice of r²SCAN in our DFT code, with one mean-value k-point, a cutoff of 500 eV and the PAW files C_GW_new, S_GW and Si. Its charge has a uniform background, and its forces no correction for that. Each run began with a rough one in PBEsol, from neutral atoms, whose mismatch in charge can set off a BRMIX warning there. The form and spin that it starts from were the lowest at this charge in HSE06, in a search of many sites, shapes and spins in our DFT code, on an earlier build, in which this charge is stable for some Fermi levels. That leaves out states whose carrier spreads into the host's bands. Such a search misses a lower form in about 4% of cases. r²SCAN relaxed that start, and moved the light atom (Si#1) by ±0.02 Å along three axes. The other force constants began as the perfect supercell's in r²SCAN, with guessed springs for new bonds. Those that a local mode needs were then calculated, by further moves along it, until at least 95% of it lay along calculated moves. That analysis is by our own code. To compare methods, the screened hybrid HSE06 and the GGAs PBEsol and RPBE were each set to relax the defect in that cell, and to move it there along the highest of those modes, up to three (only the highest of a degenerate set), allowing for a small change in their shape. All keep that one lattice. Each method's own would change its values. There is no dispersion term, spin–orbit coupling, temperature or zero-point expansion of the lattice.", "lab_check": "For modes of heavier atoms, r²SCAN passed a check against 45 measured lines in semiconductors, with none in an oxide. It found no mode for one. Its harmonic values of the rest were 2.0% off on average and 9% at worst, and its changes between defects in one host were 8% off, with the right sign in 269 of the 270 that were over 3%. HSE06 was about 2% off, and PBEsol and RPBE 3 to 4% too low. Over both H and heavier atoms, 45 isotope shifts were 4.6% off. Most of the measured lines were read in abstracts, reviews and tables, and no mode in a gap of the host's bands was among them.", "known_error": "In 95 defects in oxides, nitrides and other crystals with wide gaps, a cell of about twice this size changed local modes by 0.5% on average and 2.6% at most, but for one that relaxed otherwise. A 2×2×2 k-mesh changed those of about 120 defects by 0.2% on average and 3% at most. Harder PAW files at 950 eV changed 115 defects' modes by 0.5% on average and 7% at most. Moving every atom changed three defects' by at most 0.2%. A mode near a band's edge can count as local in one cell and not in another, and one can be missed if it's weakly localised, above all in a gap, or if it lies mostly on a displaced neighbour. Under 1,000 cm⁻¹ HSE06's values, which come from its forces, are now and then rough. ", "definitions": "A local mode here lies outside the perfect crystal's phonon bands (over 1% above their top, or in a gap and 2.5% clear of them), and has at least 30% of its kinetic energy on the light atoms and their neighbours. The defect's other atoms may have modes of their own, which are given apart, and only where they were calculated and lie over 2% above the bands. The point group is that of the atoms within about 3 Å of the defect, to 0.05 Å. Modes that it makes degenerate are given as one, at their mean, since the cell's shape and its k-points can split them, and can lower the point group too. Wavenumbers are harmonic unless they're called anharmonic, and are for each element's commonest isotope. Whether a mode shows in infrared absorption or Raman scattering isn't calculated. A light atom's force constants and own wavenumbers are with every other atom held, along its three principal axes, and aren't lines of a spectrum. Its quartiles are those of the wavenumbers among which its kinetic energy along that axis is shared once all atoms move. Inside the host's bands these are rough, since they rest mostly on the perfect crystal's force constants, and are no sharp lines. A small v is a vacancy.", "structure_in_r²SCAN": {"shape": "One Si lies on a 4-fold site of C, with 4 Si at 2.13 to 2.15 Å. One S lies on a 4-fold site of C, with 4 Si at 2.16 to 2.21 Å. Those two atoms are 3.14 Å apart.", "point_group": "C1", "atoms_Å": {"Si#1": "0.000 0.000 0.000", "Si#2": "1.803 -0.719 0.875", "Si#3": "-1.710 -1.023 0.789", "Si#4": "0.056 0.005 -2.145", "Si#5": "0.053 2.013 0.766", "S#6": "1.609 -2.699 0.022"}, "largest_force_left_eV/Å": 0.003}, "electrons_in_r²SCAN": {"net_spin_μB": 0, "least_gap_within_one_spin_at_the_k_point_eV": 2.55, "energies_of_other_net_spins_above_it_unrelaxed_eV": {"2 μB": 2.51}}, "top_of_the_host's_phonon_bands_in_r²SCAN": "956 cm⁻¹, from the force constants of a perfect cell of 160 sites. Those lack the long-range field of the longest longitudinal optical waves, which may lie higher, or in a gap. Without that field a gap among the optical bands can also close, and a mode in it then isn't listed.", "local_modes": [{"r²SCAN_wavenumber_cm⁻¹": 692, "degeneracy": 1, "lies": "in the gap between the host's phonon bands, from 627 to 740 cm⁻¹", "shares_of_its_kinetic_energy": {"Si#1": 0.47, "Si#4": 0.15, "Si#2": 0.14, "Si#5": 0.06}, "moves_for_a_longest_of_1": {"Si#1": "0.57 0.19 0.80", "Si#2": "-0.46 0.20 -0.23", "Si#3": "-0.14 -0.09 0.03", "Si#4": "-0.01 -0.02 -0.56", "Si#5": "-0.02 -0.32 -0.14"}, "changes_of_bonds_with_those_moves": {"Si#1–Si#2": -1.3, "Si#1–Si#3": 0.42, "Si#1–Si#4": 1.34, "Si#1–Si#5": -0.83}, "direction_of_Si#1's_move": "37° from the c axis", "isotopes_in_r²SCAN": [{"change": "³⁰Si in place of ²⁸Si at Si#1", "wavenumber_cm⁻¹": 681, "shift_cm⁻¹": -10.9}], "by_method_cm⁻¹": {"r²SCAN": 692, "HSE06": 691, "PBEsol": 671, "RPBE": 679}, "methods'_range_as_%_of_their_mean": 3.0}, {"r²SCAN_wavenumber_cm⁻¹": 684, "degeneracy": 1, "lies": "in the gap between the host's phonon bands, from 627 to 740 cm⁻¹", "shares_of_its_kinetic_energy": {"Si#1": 0.46, "Si#3": 0.28, "Si#4": 0.1}, "moves_for_a_longest_of_1": {"Si#1": "0.70 0.40 -0.59", "Si#2": "-0.14 0.05 -0.04", "Si#3": "-0.62 -0.38 0.30", "Si#4": "-0.04 -0.01 0.46", "Si#5": "-0.02 -0.13 -0.03"}, "changes_of_bonds_with_those_moves": {"Si#1–Si#2": -0.37, "Si#1–Si#3": 1.75, "Si#1–Si#4": -1.07, "Si#1–Si#5": -0.31}, "direction_of_Si#1's_move": "54° from the c axis", "isotopes_in_r²SCAN": [{"change": "³⁰Si in place of ²⁸Si at Si#1", "wavenumber_cm⁻¹": 673, "shift_cm⁻¹": -10.4}, {"change": "³⁰Si in place of ²⁸Si at Si#3", "wavenumber_cm⁻¹": 677, "shift_cm⁻¹": -6.4}], "by_method_cm⁻¹": {"r²SCAN": 684, "HSE06": 684, "PBEsol": 664, "RPBE": 672}, "methods'_range_as_%_of_their_mean": 2.9}, {"r²SCAN_wavenumber_cm⁻¹": 652, "degeneracy": 1, "lies": "in the gap between the host's phonon bands, from 627 to 740 cm⁻¹", "motion": "It mainly stretches Si#5–Si#1.", "shares_of_its_kinetic_energy": {"Si#1": 0.33, "Si#5": 0.27, "Si#2": 0.12}, "moves_for_a_longest_of_1": {"Si#1": "0.42 -0.90 -0.11", "Si#2": "-0.51 0.13 -0.29", "Si#3": "0.04 -0.02 -0.05", "Si#4": "-0.02 -0.05 0.09", "Si#5": "-0.01 0.84 0.33", "S#6": "-0.04 0.08 0.01"}, "changes_of_bonds_with_those_moves": {"Si#1–Si#2": -1.21, "Si#1–Si#4": -0.21, "Si#1–Si#5": 1.77}, "direction_of_Si#1's_move": "84° from the c axis", "isotopes_in_r²SCAN": [{"change": "³⁰Si in place of ²⁸Si at Si#1", "wavenumber_cm⁻¹": 645, "shift_cm⁻¹": -6.6}, {"change": "³⁰Si in place of ²⁸Si at Si#5", "wavenumber_cm⁻¹": 646, "shift_cm⁻¹": -5.7}], "by_method_cm⁻¹": {"r²SCAN": 652, "HSE06": 651, "PBEsol": 631, "RPBE": 638}, "methods'_range_as_%_of_their_mean": 3.3}], "light_atoms_in_r²SCAN": [{"atom": "Si#1", "neighbours_Å": {"Si#2": 2.129, "Si#3": 2.144, "Si#4": 2.146, "Si#5": 2.154}, "principal_axes": [{"axis": "-0.53 -0.13 -0.84", "force_constant_eV/Å²": 30.7, "own_wavenumber_cm⁻¹": 547, "quartiles_cm⁻¹": [210, 690, 690]}, {"axis": "0.75 0.38 -0.54", "force_constant_eV/Å²": 29.0, "own_wavenumber_cm⁻¹": 531, "quartiles_cm⁻¹": [230, 600, 680]}, {"axis": "-0.39 0.92 0.11", "force_constant_eV/Å²": 24.2, "own_wavenumber_cm⁻¹": 485, "quartiles_cm⁻¹": [230, 420, 650]}]}], "bonds_by_method_Å": {"mean from Si#1 to Si#2, Si#3, Si#4 and Si#5": {"r²SCAN": 2.143, "HSE06": 2.147, "PBEsol": 2.152, "RPBE": 2.149}}, "host_crystal": {"primitive_cell_Å": ["3.0779 0.0000 0.0000", "-1.5390 2.6655 0.0000", "0.0000 0.0000 10.0772"], "supercell_matrices": {"96 sites": [[4, 2, 0], [-2, 2, 0], [1, 2, 1]]}}, "run_times": ["r²SCAN relaxation, force constants and local modes, in VASP, in the small cell (96 atoms): 1,511 s on 16 vCPUs (Intel Xeon).", "HSE06 relaxation and displacements, in VASP, in the small cell (96 atoms): 1,190 s on 32 vCPUs (AMD EPYC).", "PBEsol relaxation and displacements, in VASP, in the small cell (96 atoms): 198 s on 16 vCPUs (AMD EPYC).", "RPBE relaxation and displacements, in VASP, in the small cell (96 atoms): 329 s on 16 vCPUs (AMD EPYC).", "r²SCAN single point at another spin, in VASP, in the small cell (96 atoms): 121 s on 16 vCPUs (AMD EPYC)."]}